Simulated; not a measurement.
{"formula": "Li2Pd(OH)6·2H2O", "space_group": "P2_1/c", "property": "effective masses", "method": {"name": "r²SCAN+rVV10 without spin–orbit coupling or phonons, as the bare bands' conductivity masses, averaged over each edge's carriers at 300 K", "program": "The DFT code and BoltzTraP2 26.3.1"}, "notes": ["A carrier's mass is the harmonic mean over directions.", "The distance to the next band is the least at one k-point, among the states within 0.1 eV of the edge.", "Values are capped at 50 mₑ. A heavier mass is only rough, and the interpolation's noise can make it far too light.", "Coordinates of k are in the reciprocal axes of the conventional cell.", "The remaining notes are on the crystal's structure and ground state.", "In our tests on compounds of Rh, Ir, Pd, Pt or Au with oxygen or a halogen, the gap in r²SCAN+rVV10 was typically 30 to 50% narrower than HSE06's, which may itself be too wide."], "caution": "Some of these results are doubtful; see the notes after them.", "values": {"electron_mass_mₑ": 3.2, "electron_masses_by_direction_mₑ": {"at 11° from the normal to the bc plane": 2.5, "at 11° from c": 3.4, "along b": 4.2}, "electron_mass_within_layers_mₑ": 2.9, "electron_density_of_states_mass_mₑ": 3.0, "effective_density_of_conduction_states_at_300_K_per_cm3": 1.3e+20, "conduction_bottom_at": "zone-boundary point k = (0.5, 0, 0)", "distance_to_the_next_conduction_band_eV": 0.0, "hole_mass_mₑ": 7.4, "hole_masses_by_direction_mₑ": {"at 17° from c": 3.2, "at 17° from the normal to the bc plane": 14, "along b": "over 50"}, "hole_mass_within_layers_mₑ": 5.2, "hole_density_of_states_mass_mₑ": 12, "effective_density_of_valence_states_at_300_K_per_cm3": 9.9e+20, "valence_top_at": "zone-boundary point k = (0, 0.5, 0.5)", "distance_to_the_next_valence_band_eV": 0.0}, "structure": {"cell": {"a": 5.887, "b": 10.23, "c": 5.875, "beta": 117.98}, "sites": [["Li", "4e", 0.3233, 0.061, 0.6549], ["Pd", "2a", 0, 0, 0], ["O", "4e", 0.0881, 0.1176, 0.7804], ["O", "4e", 0.2004, 0.1159, 0.3033], ["O", "4e", 0.3219, 0.6029, 0.6063], ["O", "4e", 0.3505, 0.6324, 0.1828], ["H", "4e", 0.0732, 0.6207, 0.8815], ["H", "4e", 0.1268, 0.2043, 0.2752], ["H", "4e", 0.288, 0.6934, 0.6361], ["H", "4e", 0.3542, 0.6253, 0.3552], ["H", "4e", 0.4694, 0.1333, 0.2938]], "relaxed_in": "r²SCAN+rVV10", "starting_structure": "a guess, made by putting other elements into another crystal's structure, and relaxing or resizing it with learned potentials"}, "ground_state": {"method": "r²SCAN+rVV10", "program": "dft", "energy_above_hull_meV_per_atom": 0, "magnetic_order": "none"}, "notes_on_the_results": {"notes": ["Holes, whose edge lies at the zone-boundary point k = (0, 0.5, 0.5): 3.18 mₑ at 17° from c, 13.9 at 17° from the normal to the bc plane and 52 along b, with a harmonic mean of 7.39. Within the layers the mass runs from 3.18 mₑ at 17° from c to 13.9 at 17° from the normal to the bc plane, with a harmonic mean of 5.17. Their density-of-states mass, with all bands and valleys, is 11.6 mₑ. Two bands meet at the edge, to within 5 meV."], "on_the_method": {"known_error": "We have no test on bands as narrow as its electrons' and holes', whose masses depend strongly on the functional, and whose real carriers often hop as small polarons."}}, "run_times": {"this_property": ["r²SCAN+rVV10 single point with band energies, 6 runs (42 atoms, 32 k-points): from 13 s (bands at 65 k-points) to 70 s (bands at 320 k-points) on 16 vCPUs (Intel Xeon), summing to 3.1 min.", "BoltzTraP2, band interpolation and Boltzmann transport (42 atoms, 10 bands, 434 irreducible k-points): 5 s on 4 vCPUs (AMD EPYC).", "Together these used 49 vCPU-minutes."]}}